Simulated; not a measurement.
{"series": "Competing phases: perovskite SrTiO₃ with 6 M for Ti in 8 formula units, with its cations in a quasi-random order, stress-free", "what_changes": "M", "about": "These values are gathered from the members' own records, and the series may have further members that aren't given here. A pair of members is compared in the methods that have both. The methods disagree on it if two put it in opposite orders, each by more than any stated margin, and it's otherwise too close to tell if one is within that margin. Signs are counted likewise. A percentage is null where the mean size is within the margin. Agreement between methods doesn't show that they're right.", "quantities": [{"quantity": "its energy over the compounds into which it could split, in meV per formula unit", "methods_and_checks": ["DFT in VASP at 0 K, in small ordered cells, from structures that the learned potential PET-MAD proposed. Each functional has its own relaxations, but for HSE06, which is on the r²SCAN+rVV10 structures. For such cells it has no check against measurements. A doped cell is one arrangement in one shape of cell, either of which can decide the sign of a change."], "members": [{"member": "Hf", "note": "As the cell repeats, its remaining Ti atoms form endless rows of sites under 4 Å apart.", "r²SCAN+rVV10": 50.9, "PBEsol": 51.2, "LDA": 57.7, "HSE06": 50.7}, {"member": "Sn", "note": "As the cell repeats, its remaining Ti atoms form endless rows of sites under 4 Å apart.", "r²SCAN+rVV10": 25.7, "PBEsol": 30.3, "LDA": 32.1, "HSE06": 29.4}, {"member": "Zr", "note": "As the cell repeats, its remaining Ti atoms form endless rows of sites under 4 Å apart.", "r²SCAN+rVV10": 60.5, "PBEsol": 56.2, "LDA": 64.3, "HSE06": 57.1}], "agreement": {"margin": 1.5, "all methods": {"on_each_member's_sign": {"agree": 3, "disagree": 0}, "on_each_pair's_order": {"agree": 3, "disagree": 0}}, "PBEsol against r²SCAN+rVV10": {"on_each_member's_sign": {"agree": 3, "disagree": 0}, "on_each_pair's_order": {"agree": 3, "disagree": 0}, "mean_difference": 0.2, "mean_absolute_difference_as_percent_of_the_mean_size": 6.7, "mean_absolute_difference_in_changes_between_members_as_percent_of_their_mean_size": 25.6}, "LDA against r²SCAN+rVV10": {"on_each_member's_sign": {"agree": 3, "disagree": 0}, "on_each_pair's_order": {"agree": 3, "disagree": 0}, "mean_difference": 5.67, "mean_absolute_difference_as_percent_of_the_mean_size": 12.4, "mean_absolute_difference_in_changes_between_members_as_percent_of_their_mean_size": 8.6}, "HSE06 against r²SCAN+rVV10": {"on_each_member's_sign": {"agree": 3, "disagree": 0}, "on_each_pair's_order": {"agree": 3, "disagree": 0}, "mean_difference": 0.0333, "mean_absolute_difference_as_percent_of_the_mean_size": 5.3, "mean_absolute_difference_in_changes_between_members_as_percent_of_their_mean_size": 20.4}}}]}